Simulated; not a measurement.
{"material": "R-3m Sr₃P₂O₈(0001) on P4₂/mnm CoF₂(101)", "family": "junctions of semiconductors and insulators", "design": {"substrate": "CoF2", "film": "Sr3P2O8", "fit": 1}, "method": "One abrupt interface between two stoichiometric slabs in vacuum, at 0 K, with the film strained to the substrate. Indices are on the axes of each space group's standard setting. Each crystal was relaxed beforehand in r²SCAN+rVV10 in VASP. The learned potential PET-MAD ranked its faces and endings, and with D3 chose the arrangement, and but for magnetic metals and some other magnets set the film's thinning and inner displacements and each slab's far face, which DFT holds as they are. r²SCAN+rVV10 in our DFT code (PAW, 480 eV, dipole correction) relaxed up to 6 Å on each side of the interface, and the same atoms of each slab alone, for up to three pairs of endings. The values are those of the pair with the highest work of separation less the cost of its two cuts, which is the potential's less what the bare slabs gain in DFT. Band edges are those of the unstrained bulk crystals in HSE06, plus any spin–orbit shift from r²SCAN in VASP, lined up by the atoms' potentials in each slab's middle, and followed to the interface along any field there.", "check_against_measurements": {"summary": "The valence offsets were compared with published measurements on 103 pairs, whatever face was measured, and the conduction offsets on 40, many of them derived from measured gaps. They were 0.91 and 0.93 eV off (root mean square). Half of the valence offsets were within 0.38 eV, but 19 missed by over 1 eV, and the worst by 3.9 eV. Sorted afterwards, those with a face that is said to be made neutral by a partly filled plane, or with a warning of a field, did no better than predicting no change, and those with a gap of over 6 eV were about 1.2 eV off. The work and the dipole are unchecked. About a fifth of the library was added after this comparison: most of its magnets, ordered alloys and semimetals, every crystal of over 24 atoms, and those with Pr, Nd or a noble gas.", "properties": {"valence offset": {"bar": "missed, with a mean error in a change of 0.92 eV, against a bar of 0.35 and 1.76 for predicting no change", "least_change_taken_as_resolved": "0.95 eV"}, "conduction offset": {"bar": "missed, with a mean error in a change of 0.70 eV, against a bar of 0.35 and 1.42 for predicting no change", "least_change_taken_as_resolved": "0.95 eV"}}}, "known_limit": "Our DFT code often warns that a k-mesh, which is shifted off Γ, lacks the crystal's symmetry. For 107 bulk crystals with that warning, the HSE06 gaps were within 0.1 eV of VASP's. Its effect on the slabs is untested.", "warnings": ["HSE06 can miss a magnet's gap by over 1 eV. It makes those of iron(III)'s and chromium(III)'s oxides too wide, and those of manganese(II)'s compounds too narrow.", "Nothing tests how far the two crystals would react in time, or whether this interface could be grown. Other faces, endings or oxygen contents can give very different values."], "caution": "Some of these results are doubtful; see the notes after them.", "substrate": {"formula": "CoF2", "space_group": "P4_2/mnm", "lattice_lengths_A": [4.632, 4.632, 3.179], "face": "(101)", "cells_in_the_ending": 1, "outer_planes_before_relaxing": "F₂, Co₂ at 0.8 Å, F₂ at 1.6 Å, F₂ at 2.6 Å", "on_the_relaxed_bare_face": "each element's outermost atom lies at a depth of 0.0 Å for F and 0.8 Å for Co", "space_group_note": "The group is that without the spins. The cell was relaxed in a magnetic order of lower symmetry.", "hse06_gap_eV": 4.97, "r2scan_rvv10_gap_without_spin_orbit_coupling_eV": 1.71, "spin_orbit_coupling_included": false, "bare_ionisation_energy_eV": 7.57, "bare_electron_affinity_eV": 2.6}, "film": {"formula": "Sr3P2O8", "space_group": "R-3m", "lattice_lengths_A": [5.363, 5.363, 19.742], "face": "(0001)", "cells_in_the_ending": 1, "outer_planes_before_relaxing": "Sr, O₃ at 0.5 Å, P at 1.1 Å, SrO₂ at 2.5 Å", "on_the_relaxed_bare_face": "each element's outermost atom lies at a depth of 0.0 Å for Sr, 0.3 Å for O and 0.9 Å for P", "note": "The lattice lengths are the unstrained crystal's, and the bare levels the strained film's.", "hse06_gap_eV": 7.53, "r2scan_rvv10_gap_without_spin_orbit_coupling_eV": 6.48, "spin_orbit_coupling_included": true, "bare_ionisation_energy_eV": 5.47, "bare_electron_affinity_eV": -2.06}, "fit": "2 cells of Sr₃P₂O₈(0001) on 2 of CoF₂(101), with [1-210] along [10-1], in 52.0 Å² and 162 atoms; the film is strained by +4.7% and −0.3% in the plane and −0.9% along its normal", "values": {"valence_offset_eV": 1.72, "conduction_offset_eV": 4.29, "work_of_separation_J_per_m2": 0.51, "shortest_distance_across_A": 2.63, "interface_dipole_eV": -0.37, "alignment": "staggered (type II), with the lower conduction edge in CoF₂ and the higher valence edge in Sr₃P₂O₈"}, "standard_errors": {}, "definitions": {"valence_offset_eV": "The film's valence edge less the substrate's.", "conduction_offset_eV": "The film's conduction edge less the substrate's.", "work_of_separation_J_per_m2": "The energy to part the interface into two relaxed slabs, with the film still strained.", "shortest_distance_across_A": "The shortest distance between an atom of the substrate and one of the film.", "interface_dipole_eV": "How far joining raises the film's levels against the substrate's, from where a common vacuum level puts them."}, "search": ["the learned potential PET-MAD, with D3's dispersion, relaxed 32 placings, and has a work of separation of 0.71 J/m² for this one", "CoF₂ ends, before relaxing and in one cell of its face, in F₂, Co₂ at 0.8 Å, F₂ at 1.6 Å, F₂ at 2.6 Å", "Sr₃P₂O₈ ends, before relaxing and in one cell of its face, in Sr, O₃ at 0.5 Å, P at 1.1 Å, SrO₂ at 2.5 Å", "the potential has no spin, and was given Zn in place of Co"], "other_endings": [], "bonding": "shortest distance across 2.63 Å (Sr–F, the film's atom first); contacts within 1.17 times their covalent radii and 0.7 Å of both atoms' shortest: Sr–F 7.7 per nm² at 2.63–2.67 Å, Sr–Co 3.8 per nm² at 3.31–3.32 Å", "magnetism": ["bulk CoF₂ is antiferromagnetic, with 2.7 µB on Co, which came lowest from 7 collinear starts in VASP's r²SCAN before it was relaxed; longer and non-collinear orders weren't tried, and the real crystal's may differ", "in our DFT code's spheres, which differ from VASP's, its magnetic atoms nearest the interface have 2.5 to 2.6 µB on Co, against 2.5 µB on Co at the bare face; inside the slab they have 2.6 µB on Co", "CoF₂'s cells are counted as magnetic ones, and its slab's moments needn't cancel", "with spins started as in the bulk, the joined cell has 0.0 µB, and its parts 0.0"], "moments_of_the_structures_atoms_bohr_magnetons": [-0.0, 0.0, 2.52, -2.52, -0.02, 0.02, -0.03, 0.03, 2.58, -2.58, -0.02, 0.02, -0.02, 0.02, 2.58, -2.58, -0.02, 0.02, -0.02, 0.02, 2.58, -2.58, -0.02, 0.02, -0.02, 0.02, 2.58, -2.58, -0.02, 0.02, -0.02, 0.02, 2.58, -2.58, -0.03, 0.03, -0.02, 0.02, 2.52, -2.52, -0.0, -0.01, -0.0, 0.0, 2.52, -2.52, -0.02, 0.02, -0.03, 0.03, 2.58, -2.58, -0.02, 0.02, -0.02, 0.02, 2.58, -2.58, -0.02, 0.02, -0.02, 0.02, 2.58, -2.58, -0.02, 0.02, -0.02, 0.02, 2.58, -2.58, -0.02, 0.02, -0.02, 0.02, 2.58, -2.58, -0.03, 0.03, -0.02, 0.02, 2.54, -2.55, 0.01, 0.0, 0.0, 0.0, -0.0, 0.0, 0.0, 0.0, -0.0, -0.0, -0.0, 0.0, 0.0, 0.0, 0.0, -0.0, 0.0, -0.0, 0.0, -0.0, 0.0, 0.0, 0.0, -0.0, -0.0, -0.0, -0.0, 0.0, 0.0, 0.0, -0.0, -0.0, 0.0, -0.0, 0.0, 0.0, 0.0, -0.0, 0.0, -0.0, 0.0, 0.0, -0.0, -0.0, 0.0, 0.0, 0.0, -0.0, -0.0, -0.0, 0.0, 0.0, -0.0, -0.0, 0.0, -0.0, 0.0, -0.0, 0.0, -0.0, 0.0, 0.0, 0.0, -0.0, -0.0, 0.0, 0.0, -0.0, 0.0, 0.0, -0.0, -0.0, 0.0, -0.0, -0.0, 0.0, -0.0, -0.0, 0.0, -0.0], "structure": {"cell_A": [[0.0, 5.618, 0.0], [-9.263, 0.0, 0.0], [0.0, 0.0, 50.4]], "symbols": "F F Co Co F F F F Co Co F F F F Co Co F F F F Co Co F F F F Co Co F F F F Co Co F F F F Co Co F F F F Co Co F F F F Co Co F F F F Co Co F F F F Co Co F F F F Co Co F F F F Co Co F F F F Co Co F F Sr O O O P O Sr O P O O O Sr Sr O O O P O Sr O P O O O Sr Sr O O O P O Sr O P O O O Sr Sr O O O P O Sr O P O O O Sr Sr O O O P O Sr O P O O O Sr Sr O O O P O Sr O P O O O Sr", "substrate_atoms": 84, "positions_from_the_learned_potential_A": [[-3.23, 3.86, 6.6], [-3.72, 1.05, 6.61], [-9.12, 5.1, 7.4], [-2.46, 2.29, 7.4], [-1.41, 0.61, 8.09], [-0.91, 3.42, 8.09], [-3.22, 2.14, 9.26], [-3.73, 4.95, 9.25], [-0.03, 3.3, 9.96], [-2.28, 0.49, 9.96], [-1.41, 4.48, 10.76], [-0.9, 1.67, 10.76], [-3.23, 0.42, 11.8], [-3.72, 3.23, 11.8], [0.0, 1.58, 12.59], [-2.32, 4.39, 12.59], [-1.41, 2.74, 13.39], [-0.91, 5.55, 13.39], [-3.23, 4.24, 14.42], [-3.72, 1.43, 14.42], [0.0, 5.4, 15.21], [-2.32, 2.59, 15.21], [-1.41, 0.94, 16.01], [-0.91, 3.75, 16.01], [-3.23, 2.44, 17.04], [-3.72, 5.25, 17.04], [0.0, 3.6, 17.84], [-2.32, 0.79, 17.84], [-1.41, 4.76, 18.63], [-0.91, 1.95, 18.63], [-3.21, 0.71, 19.7], [-3.74, 3.52, 19.7], [-9.23, 1.82, 20.46], [-2.31, 4.69, 20.42], [-1.37, 3.05, 21.16], [-0.92, 0.23, 21.27], [-3.22, 4.54, 22.31], [-3.72, 1.73, 22.31], [-4.71, 0.04, 22.92], [-2.23, 2.85, 22.91], [-1.38, 1.37, 23.86], [-1.0, 4.06, 23.85], [-7.86, 3.86, 6.6], [-8.35, 1.05, 6.61], [-4.49, 5.1, 7.4], [-7.09, 2.29, 7.4], [-6.04, 0.61, 8.09], [-5.54, 3.42, 8.09], [-7.85, 2.14, 9.26], [-8.36, 4.95, 9.25], [-4.66, 3.3, 9.96], [-6.91, 0.49, 9.96], [-6.04, 4.48, 10.76], [-5.53, 1.67, 10.76], [-7.86, 0.42, 11.8], [-8.35, 3.23, 11.8], [-4.63, 1.58, 12.59], [-6.95, 4.39, 12.59], [-6.04, 2.74, 13.39], [-5.54, 5.55, 13.39], [-7.86, 4.24, 14.42], [-8.35, 1.43, 14.42], [-4.63, 5.4, 15.21], [-6.95, 2.59, 15.21], [-6.04, 0.94, 16.01], [-5.54, 3.75, 16.01], [-7.86, 2.44, 17.04], [-8.35, 5.25, 17.04], [-4.63, 3.6, 17.84], [-6.95, 0.79, 17.84], [-6.04, 4.76, 18.63], [-5.54, 1.95, 18.63], [-7.85, 0.66, 19.7], [-8.36, 3.47, 19.7], [-4.64, 1.87, 20.42], [-6.98, 4.63, 20.46], [-6.03, 3.04, 21.27], [-5.57, 0.23, 21.16], [-7.88, 4.53, 22.44], [-8.34, 1.72, 22.44], [-0.12, 0.04, 23.12], [-6.83, 2.85, 23.12], [-5.94, 1.26, 23.85], [-5.58, 4.18, 23.86], [-4.29, 2.68, 43.8], [-1.99, 1.13, 43.37], [-2.03, 4.23, 43.39], [-4.18, 5.54, 43.54], [-2.78, 5.5, 42.91], [-4.29, 2.67, 41.53], [-1.13, 2.7, 41.52], [-2.92, 5.48, 41.37], [-4.29, 2.69, 39.99], [-0.4, 4.22, 39.49], [-0.4, 1.15, 39.51], [-2.83, 2.69, 39.49], [-2.76, 5.5, 38.97], [-1.24, 2.68, 37.45], [-3.59, 3.96, 36.88], [-3.58, 1.41, 36.88], [-1.14, 5.51, 36.92], [-8.96, 5.49, 36.38], [-1.17, 2.69, 35.04], [-2.77, 5.5, 34.95], [-8.99, 5.49, 34.85], [-1.21, 2.69, 33.51], [-1.95, 1.42, 33.01], [-1.96, 3.96, 33.01], [-9.03, 2.68, 32.97], [-8.93, 5.5, 32.45], [-2.78, 5.49, 30.93], [-0.51, 3.96, 30.39], [-0.51, 1.41, 30.41], [-2.69, 2.69, 30.52], [-1.26, 2.68, 29.93], [-2.89, 5.41, 28.55], [-4.15, 2.73, 28.35], [-1.39, 2.65, 28.41], [-2.74, 5.48, 27.01], [-3.36, 4.2, 26.39], [-3.5, 1.1, 26.47], [-1.26, 5.57, 26.62], [-1.15, 2.68, 26.07], [-8.92, 5.49, 43.8], [-6.62, 3.94, 43.37], [-6.66, 1.42, 43.39], [-8.81, 2.73, 43.54], [-7.41, 2.69, 42.91], [-8.92, 5.48, 41.53], [-5.76, 5.51, 41.52], [-7.55, 2.67, 41.37], [-8.92, 5.5, 39.99], [-5.03, 1.42, 39.49], [-5.03, 3.96, 39.51], [-7.46, 5.5, 39.49], [-7.39, 2.69, 38.97], [-5.87, 5.49, 37.45], [-8.22, 1.15, 36.88], [-8.21, 4.22, 36.88], [-5.77, 2.7, 36.92], [-4.32, 2.69, 36.38], [-5.8, 5.5, 35.04], [-7.4, 2.69, 34.95], [-4.36, 2.68, 34.85], [-5.84, 5.5, 33.51], [-6.58, 4.22, 33.01], [-6.59, 1.15, 33.01], [-4.39, 5.48, 32.97], [-4.3, 2.69, 32.45], [-7.41, 2.68, 30.93], [-5.14, 1.15, 30.38], [-5.15, 4.21, 30.4], [-7.32, 5.5, 30.52], [-5.89, 5.49, 29.92], [-7.56, 2.64, 28.55], [-8.81, 5.54, 28.37], [-6.04, 5.47, 28.41], [-7.38, 2.69, 27.02], [-8.06, 1.44, 26.4], [-8.08, 3.95, 26.45], [-5.91, 2.72, 26.63], [-5.84, 5.51, 26.07]], "relaxed_positions_A": [[-3.23, 3.86, 6.6], [-3.72, 1.05, 6.61], [-9.12, 5.1, 7.4], [-2.46, 2.29, 7.4], [-1.41, 0.61, 8.09], [-0.91, 3.42, 8.09], [-3.22, 2.14, 9.26], [-3.73, 4.95, 9.25], [-0.03, 3.3, 9.96], [-2.28, 0.49, 9.96], [-1.41, 4.48, 10.76], [-0.9, 1.67, 10.76], [-3.23, 0.42, 11.8], [-3.72, 3.23, 11.8], [0.0, 1.58, 12.59], [-2.32, 4.39, 12.59], [-1.41, 2.74, 13.39], [-0.91, 5.55, 13.39], [-3.23, 4.24, 14.42], [-3.72, 1.43, 14.42], [0.0, 5.4, 15.21], [-2.32, 2.59, 15.21], [-1.41, 0.94, 16.01], [-0.91, 3.75, 16.01], [-3.23, 2.44, 17.04], [-3.72, 5.25, 17.04], [0.0, 3.6, 17.84], [-2.32, 0.79, 17.84], [-1.41, 4.76, 18.63], [-0.91, 1.95, 18.63], [-3.22, 0.7, 19.67], [-3.74, 3.51, 19.67], [-9.23, 1.83, 20.51], [-2.31, 4.68, 20.45], [-1.39, 3.03, 21.19], [-0.9, 0.21, 21.27], [-3.22, 4.51, 22.29], [-3.72, 1.71, 22.29], [-4.66, 0.03, 23.01], [-2.28, 2.85, 23.0], [-1.39, 1.34, 23.84], [-0.99, 4.04, 23.83], [-7.86, 3.86, 6.6], [-8.35, 1.05, 6.61], [-4.49, 5.1, 7.4], [-7.09, 2.29, 7.4], [-6.04, 0.61, 8.09], [-5.54, 3.42, 8.09], [-7.85, 2.14, 9.26], [-8.36, 4.95, 9.25], [-4.66, 3.3, 9.96], [-6.91, 0.49, 9.96], [-6.04, 4.48, 10.76], [-5.53, 1.67, 10.76], [-7.86, 0.42, 11.8], [-8.35, 3.23, 11.8], [-4.63, 1.58, 12.59], [-6.95, 4.39, 12.59], [-6.04, 2.74, 13.39], [-5.54, 5.55, 13.39], [-7.86, 4.24, 14.42], [-8.35, 1.43, 14.42], [-4.63, 5.4, 15.21], [-6.95, 2.59, 15.21], [-6.04, 0.94, 16.01], [-5.54, 3.75, 16.01], [-7.86, 2.44, 17.04], [-8.35, 5.25, 17.04], [-4.63, 3.6, 17.84], [-6.95, 0.79, 17.84], [-6.04, 4.76, 18.63], [-5.54, 1.95, 18.63], [-7.86, 0.65, 19.68], [-8.35, 3.46, 19.68], [-4.64, 1.87, 20.46], [-6.98, 4.64, 20.51], [-6.06, 3.01, 21.28], [-5.55, 0.21, 21.2], [-7.87, 4.5, 22.42], [-8.35, 1.69, 22.43], [-0.1, 0.04, 23.18], [-6.86, 2.85, 23.19], [-5.95, 1.24, 23.83], [-5.57, 4.16, 23.85], [-4.29, 2.68, 43.81], [-1.98, 1.13, 43.38], [-2.03, 4.23, 43.41], [-4.18, 5.54, 43.56], [-2.77, 5.5, 42.92], [-4.28, 2.68, 41.54], [-1.13, 2.7, 41.54], [-2.91, 5.48, 41.39], [-4.28, 2.69, 40.01], [-0.39, 4.23, 39.51], [-0.39, 1.15, 39.52], [-2.83, 2.69, 39.51], [-2.75, 5.5, 38.99], [-1.23, 2.69, 37.46], [-3.58, 3.96, 36.9], [-3.58, 1.41, 36.9], [-1.14, 5.51, 36.94], [-8.95, 5.5, 36.4], [-1.16, 2.69, 35.06], [-2.76, 5.5, 34.96], [-8.99, 5.49, 34.87], [-1.21, 2.69, 33.53], [-1.94, 1.42, 33.03], [-1.95, 3.96, 33.03], [-9.02, 2.68, 32.98], [-8.93, 5.5, 32.47], [-2.78, 5.49, 30.94], [-0.5, 3.96, 30.36], [-0.51, 1.41, 30.39], [-2.69, 2.69, 30.5], [-1.26, 2.68, 29.92], [-2.89, 5.41, 28.5], [-4.16, 2.73, 28.37], [-1.4, 2.65, 28.39], [-2.74, 5.48, 26.97], [-3.36, 4.2, 26.34], [-3.5, 1.09, 26.42], [-1.26, 5.58, 26.57], [-1.15, 2.66, 26.11], [-8.92, 5.49, 43.81], [-6.61, 3.94, 43.38], [-6.66, 1.42, 43.41], [-8.81, 2.73, 43.56], [-7.4, 2.69, 42.92], [-8.92, 5.48, 41.54], [-5.76, 5.51, 41.54], [-7.55, 2.67, 41.39], [-8.92, 5.5, 40.01], [-5.02, 1.42, 39.51], [-5.02, 3.96, 39.52], [-7.46, 5.5, 39.51], [-7.38, 2.69, 38.99], [-5.87, 5.49, 37.46], [-8.21, 1.15, 36.9], [-8.21, 4.22, 36.9], [-5.77, 2.7, 36.94], [-4.32, 2.69, 36.4], [-5.79, 5.5, 35.06], [-7.4, 2.69, 34.96], [-4.36, 2.68, 34.87], [-5.84, 5.5, 33.53], [-6.57, 4.23, 33.03], [-6.58, 1.16, 33.03], [-4.39, 5.49, 32.98], [-4.29, 2.69, 32.47], [-7.41, 2.69, 30.94], [-5.13, 1.15, 30.35], [-5.14, 4.21, 30.38], [-7.32, 5.5, 30.5], [-5.89, 5.49, 29.92], [-7.55, 2.64, 28.51], [-8.83, 5.53, 28.4], [-6.05, 5.47, 28.39], [-7.38, 2.69, 26.98], [-8.05, 1.44, 26.35], [-8.09, 3.95, 26.4], [-5.9, 2.73, 26.57], [-5.85, 5.51, 26.1]], "largest_force_eV_per_A": 0.068}, "notes_on_the_results": {"warnings": ["CoF₂'s d shells can be filled in several ways of nearly equal energy, and no lower one was sought, in the bulk or in a slab. Its gap and the work are less sure for that."]}, "run_times": ["structure search with the learned potential PET-MAD and D3 (162 atoms): 473 s on 16 vCPUs (AMD EPYC).", "r²SCAN+rVV10 potentials and edges of a bulk crystal in our DFT code, 2 runs (6 to 13 atoms): 6 s each on 16 vCPUs (AMD EPYC).", "HSE06 band edges of a bulk crystal in our DFT code, 2 runs (6 to 13 atoms): 8 to 11 s each on 16 vCPUs (AMD EPYC).", "r²SCAN+rVV10 relaxation of a slab in our DFT code, 3 runs (78 to 162 atoms): 88 to 1,823 s each on 16 vCPUs (AMD EPYC, Intel Xeon).", "r²SCAN+rVV10 single point of a slab in our DFT code, 3 runs (78 to 162 atoms): 29 to 521 s each on 16 vCPUs (AMD EPYC, Intel Xeon)."]}